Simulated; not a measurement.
{"material": "Pnna GeAsSe(001) on Ia-3 Dy₂O₃(110)", "family": "junctions of semiconductors and insulators", "design": {"substrate": "Dy2O3", "film": "GeAsSe", "fit": 1}, "method": "One abrupt interface between two stoichiometric slabs in vacuum, at 0 K, with the film strained to the substrate. Indices are on the axes of each space group's standard setting. Each crystal was relaxed beforehand in r²SCAN+rVV10 in VASP. The learned potential PET-MAD ranked its faces and endings, and with D3 chose the arrangement, and but for magnetic metals and some other magnets set the film's thinning and inner displacements and each slab's far face, which DFT holds as they are. r²SCAN+rVV10 in our DFT code (PAW, 480 eV, dipole correction) relaxed up to 6 Å on each side of the interface, and the same atoms of each slab alone, for up to three pairs of endings. The values are those of the pair with the highest work of separation less the cost of its two cuts, which is the potential's less what the bare slabs gain in DFT. Band edges are those of the unstrained bulk crystals in HSE06, plus any spin–orbit shift from r²SCAN in VASP, lined up by the atoms' potentials in each slab's middle, and followed to the interface along any field there.", "check_against_measurements": {"summary": "The valence offsets were compared with published measurements on 103 pairs, whatever face was measured, and the conduction offsets on 40, many of them derived from measured gaps. They were 0.91 and 0.93 eV off (root mean square). Half of the valence offsets were within 0.38 eV, but 19 missed by over 1 eV, and the worst by 3.9 eV. Sorted afterwards, those with a face that is said to be made neutral by a partly filled plane, or with a warning of a field, did no better than predicting no change, and those with a gap of over 6 eV were about 1.2 eV off. The work and the dipole are unchecked. About a fifth of the library was added after this comparison: most of its magnets, ordered alloys and semimetals, every crystal of over 24 atoms, and those with Pr, Nd or a noble gas.", "properties": {"valence offset": {"bar": "missed, with a mean error in a change of 0.92 eV, against a bar of 0.35 and 1.76 for predicting no change", "least_change_taken_as_resolved": "0.95 eV"}, "conduction offset": {"bar": "missed, with a mean error in a change of 0.70 eV, against a bar of 0.35 and 1.42 for predicting no change", "least_change_taken_as_resolved": "0.95 eV"}}}, "known_limit": "Where our DFT code holds a lanthanide's 4f shell in the core, it uses pslibrary's PAW files with an added f projector. That projector was set by agreement with VASP, so a repeat in VASP isn't wholly independent.", "warnings": ["The 4f electrons of Dy are held in the core, as for a trivalent atom, by pslibrary's PAW files with an added f projector that was set by agreement with VASP.", "Only those faces of Dy₂O₃ that have small cells were tried, so it may have one of lower energy.", "Nothing tests how far the two crystals would react in time, or whether this interface could be grown. Other faces, endings or oxygen contents can give very different values."], "substrate": {"formula": "Dy2O3", "space_group": "Ia-3", "lattice_lengths_A": [10.57, 10.57, 10.57], "face": "(110)", "cells_in_the_ending": 1, "outer_planes_before_relaxing": "Dy₃O₃, DyO₃ at 0.4 Å, DyO₃ at 1.9 Å, Dy₃O₂ at 2.2 Å", "on_the_relaxed_bare_face": "each element's outermost atom lies at a depth of 0.0 Å for O and 0.0 Å for Dy", "hse06_gap_eV": 5.49, "r2scan_rvv10_gap_without_spin_orbit_coupling_eV": 4.43, "spin_orbit_coupling_included": true, "bare_ionisation_energy_eV": 5.86, "bare_electron_affinity_eV": 0.37}, "film": {"formula": "GeAsSe", "space_group": "Pnna", "lattice_lengths_A": [5.091, 10.189, 11.843], "face": "(001)", "cells_in_the_ending": 1, "outer_planes_before_relaxing": "As₂Se₂, Ge₃ at 1.6 Å, Ge at 1.8 Å", "on_the_relaxed_bare_face": "each element's outermost atom lies at a depth of 0.0 Å for Se, 0.3 Å for As and 1.4 Å for Ge", "note": "The lattice lengths are the unstrained crystal's, and the bare levels the strained film's.", "hse06_gap_eV": 2.28, "r2scan_rvv10_gap_without_spin_orbit_coupling_eV": 1.83, "spin_orbit_coupling_included": true, "bare_ionisation_energy_eV": 6.06, "bare_electron_affinity_eV": 3.78}, "fit": "3 cells of GeAsSe(001) on 2 of Dy₂O₃(110), with [010] along [001], in 158.0 Å² and 344 atoms; the film is strained by +3.7% and −2.1% in the plane and −0.2% along its normal", "values": {"valence_offset_eV": 0.85, "conduction_offset_eV": -2.36, "work_of_separation_J_per_m2": 0.46, "shortest_distance_across_A": 1.83, "interface_dipole_eV": 1.05, "alignment": "straddling (type I), with the lower conduction edge in GeAsSe and the higher valence edge in GeAsSe"}, "standard_errors": {}, "definitions": {"valence_offset_eV": "The film's valence edge less the substrate's.", "conduction_offset_eV": "The film's conduction edge less the substrate's.", "work_of_separation_J_per_m2": "The energy to part the interface into two relaxed slabs, with the film still strained.", "shortest_distance_across_A": "The shortest distance between an atom of the substrate and one of the film.", "interface_dipole_eV": "How far joining raises the film's levels against the substrate's, from where a common vacuum level puts them."}, "search": ["the learned potential PET-MAD, with D3's dispersion, relaxed 32 placings of 2 pairs of endings, and has a work of separation of 0.52 J/m² for this one", "Dy₂O₃ ends, before relaxing and in one cell of its face, in Dy₃O₃, DyO₃ at 0.4 Å, DyO₃ at 1.9 Å, Dy₃O₂ at 2.2 Å", "GeAsSe ends, before relaxing and in one cell of its face, in As₂Se₂, Ge₃ at 1.6 Å, Ge at 1.8 Å", "the potential has no spin, and was given Y in place of Dy"], "other_endings": ["in the same DFT with Dy₂O₃ ending in DyO₃, Dy₃O₂ at 0.4 Å, O at 0.6 Å, Dy₃O₃ at 2.1 Å, which ranks 0.06 J/m² behind: valence offset +0.38 eV, conduction offset −2.83 eV, dipole +0.38 eV and work of separation 0.40 J/m², with a bare ionisation energy of 6.06 eV for Dy₂O₃ and As–O nearest across (its joined cell's furthest atom, of O, moved 0.31 Å)"], "bonding": "shortest distance across 1.83 Å (As–O, the film's atom first); contacts within 1.17 times their covalent radii and 0.7 Å of both atoms' shortest: As–O 0.6 per nm² at 1.83 Å, Se–Dy 3.8 per nm² at 3.04–3.56 Å, As–Dy 3.8 per nm² at 3.12–3.64 Å", "structure": {"cell_A": [[6.102, 8.63, 0.0], [-12.205, 8.63, 0.0], [0.0, 0.0, 56.0]], "symbols": "O Dy O O Dy Dy O O Dy O Dy O O O Dy Dy O O O Dy O Dy O O Dy Dy O O Dy O Dy O O O Dy Dy O O O Dy O Dy O O Dy Dy O O Dy O Dy O O O Dy Dy O O O Dy O Dy O O Dy Dy O O Dy O Dy O O O Dy Dy O O O Dy O Dy O O Dy Dy O O Dy O Dy O O O Dy Dy O O O Dy O Dy O O Dy Dy O O Dy O Dy O O O Dy Dy O O O Dy O Dy O O Dy Dy O O Dy O Dy O O O Dy Dy O O O Dy O Dy O O Dy Dy O O Dy O Dy O O O Dy Dy O O O Dy O Dy O O Dy Dy O O Dy O Dy O O O Dy Dy O O O Dy O Dy O O Dy Dy O O Dy O Dy O O O Dy Dy O O O Dy Se Se As As Ge Ge Ge Ge As As Se Se Se Se As As Ge Ge Ge Ge As As Se Se Se Se As As Ge Ge Ge Ge As As Se Se Se Se As As Ge Ge Ge Ge As As Se Se Se Se As As Ge Ge Ge Ge As As Se Se Se Se As As Ge Ge Ge Ge As As Se Se Se Se As As Ge Ge Ge Ge As As Se Se Se Se As As Ge Ge Ge Ge As As Se Se Se Se As As Ge Ge Ge Ge As As Se Se Se Se As As Ge Ge Ge Ge As As Se Se Se Se As As Ge Ge Ge Ge As As Se Se Se Se As As Ge Ge Ge Ge As As Se Se", "substrate_atoms": 200, "positions_from_the_learned_potential_A": [[0.85, 4.25, 7.57], [-7.9, 8.84, 7.75], [-8.38, 10.96, 7.63], [-5.56, 14.55, 7.78], [1.54, 2.22, 7.93], [4.6, 6.52, 7.96], [2.44, 6.97, 7.83], [-3.71, 10.58, 8.14], [-1.24, 4.16, 8.11], [-9.94, 8.65, 8.18], [1.72, 5.34, 9.28], [5.24, 7.82, 9.52], [-6.96, 9.44, 9.58], [-8.17, 13.85, 9.56], [-7.8, 11.62, 9.67], [-1.71, 7.25, 9.59], [-5.61, 12.01, 9.81], [2.08, 3.1, 9.85], [-0.47, 5.39, 9.81], [-4.74, 9.89, 9.92], [-0.73, 8.53, 11.23], [4.37, 6.62, 11.35], [2.05, 6.43, 11.3], [-0.46, 2.31, 11.49], [-1.51, 4.32, 11.57], [-7.63, 8.63, 11.58], [-5.63, 14.96, 11.63], [-8.16, 10.84, 11.8], [-10.47, 10.65, 11.8], [-5.36, 8.7, 11.89], [-1.33, 7.41, 13.19], [-5.63, 11.86, 13.27], [-8.16, 14.2, 13.28], [-0.47, 5.25, 13.36], [1.72, 5.67, 13.43], [-4.38, 9.99, 13.43], [2.05, 3.46, 13.51], [0.85, 7.83, 13.59], [-11.35, 9.44, 13.6], [-7.82, 12.01, 13.67], [3.9, 8.62, 14.98], [-4.77, 13.08, 15.06], [-2.32, 6.71, 15.07], [-8.43, 10.47, 15.21], [4.58, 6.47, 15.3], [1.53, 2.16, 15.3], [-0.73, 2.48, 15.39], [2.32, 6.24, 15.53], [1.72, 8.49, 15.54], [-6.95, 12.95, 15.62], [-4.38, 9.57, 16.93], [2.2, 3.51, 17.01], [-0.85, 5.11, 17.02], [-11.21, 9.49, 17.09], [-1.72, 7.27, 17.17], [-7.82, 11.59, 17.17], [0.47, 7.7, 17.25], [5.11, 7.37, 17.33], [-6.58, 9.72, 17.34], [1.33, 5.53, 17.41], [-6.83, 12.86, 18.72], [1.33, 2.3, 18.8], [-4.05, 10.74, 18.81], [2.58, 6.61, 18.95], [-7.63, 8.63, 19.04], [-1.53, 4.32, 19.04], [-8.68, 10.65, 19.13], [-2.05, 6.52, 19.27], [-7.43, 14.96, 19.28], [0.73, 4.4, 19.36], [-7.43, 11.74, 20.69], [0.46, 7.53, 20.72], [-11.2, 9.88, 20.76], [-6.57, 9.56, 20.82], [-4.38, 9.99, 20.92], [1.73, 5.65, 20.93], [5.11, 7.78, 20.97], [-5.23, 12.17, 21.06], [-8.3, 13.75, 21.05], [-1.74, 7.68, 21.14], [0.87, 4.28, 22.5], [-7.83, 8.73, 22.56], [-8.46, 10.97, 22.5], [-5.39, 14.81, 22.73], [1.5, 2.13, 22.86], [4.54, 6.48, 22.87], [2.3, 6.77, 22.85], [-3.8, 10.55, 23.03], [-1.35, 4.2, 23.15], [-10.02, 8.58, 23.2], [1.75, 5.15, 24.38], [5.31, 7.87, 24.47], [-6.92, 9.43, 24.43], [-8.23, 13.66, 24.36], [-7.87, 11.55, 24.54], [-1.73, 7.3, 24.56], [-5.69, 11.94, 24.57], [2.07, 3.0, 24.77], [-0.38, 5.64, 24.77], [-4.91, 9.88, 24.79], [-2.2, 12.88, 7.57], [1.26, 8.84, 7.75], [0.77, 10.96, 7.63], [-2.51, 5.92, 7.78], [-1.51, 10.85, 7.93], [-4.55, 6.52, 7.96], [-6.71, 6.97, 7.83], [-0.66, 1.95, 8.14], [-4.29, 12.79, 8.11], [-0.79, 8.65, 8.18], [-7.43, 5.34, 9.28], [-3.91, 7.82, 9.52], [2.19, 9.44, 9.58], [-5.12, 5.22, 9.56], [1.35, 11.62, 9.67], [-4.76, 15.88, 9.59], [-2.56, 3.38, 9.81], [-0.97, 11.73, 9.85], [-3.52, 14.02, 9.81], [-1.69, 1.25, 9.92], [-9.89, 8.53, 11.23], [-4.78, 6.62, 11.35], [-7.1, 6.43, 11.3], [-3.51, 10.94, 11.49], [-4.56, 12.95, 11.57], [1.52, 8.63, 11.58], [-2.58, 6.33, 11.63], [1.0, 10.84, 11.8], [-1.32, 10.65, 11.8], [3.79, 8.7, 11.89], [-10.48, 7.41, 13.19], [-2.58, 3.23, 13.27], [-5.11, 5.57, 13.28], [-3.53, 13.88, 13.36], [-7.43, 5.67, 13.43], [-1.33, 1.36, 13.43], [-1.0, 12.09, 13.51], [-8.3, 7.83, 13.59], [-2.2, 9.44, 13.6], [-4.77, 3.38, 13.67], [-5.25, 8.62, 14.98], [-1.72, 4.45, 15.06], [-5.38, 15.34, 15.07], [0.73, 10.47, 15.21], [-4.58, 6.47, 15.3], [-1.53, 10.79, 15.3], [-3.78, 11.11, 15.39], [-6.83, 6.24, 15.53], [-7.43, 8.49, 15.54], [-3.9, 4.32, 15.62], [-1.33, 0.94, 16.93], [-0.85, 12.14, 17.01], [-3.9, 13.74, 17.02], [-2.05, 9.49, 17.09], [-4.77, 15.9, 17.17], [1.33, 11.59, 17.17], [-8.68, 7.7, 17.25], [-4.05, 7.37, 17.33], [2.58, 9.72, 17.34], [-1.72, 14.16, 17.41], [-3.78, 4.23, 18.72], [-1.72, 10.93, 18.8], [-1.0, 2.11, 18.81], [-6.58, 6.61, 18.95], [1.53, 8.63, 19.04], [-4.58, 12.95, 19.04], [0.47, 10.65, 19.13], [-5.11, 15.15, 19.27], [-4.38, 6.33, 19.28], [-2.32, 13.03, 19.36], [-4.36, 3.12, 20.68], [-8.7, 7.54, 20.73], [-2.06, 9.86, 20.74], [2.59, 9.56, 20.8], [-1.33, 1.36, 20.92], [-7.41, 5.66, 20.92], [-4.04, 7.78, 20.97], [-2.17, 3.55, 21.09], [-5.23, 5.14, 21.06], [-4.79, 16.32, 21.15], [-2.14, 12.9, 22.45], [1.34, 8.74, 22.53], [0.71, 10.98, 22.47], [-2.34, 6.19, 22.75], [-1.53, 10.76, 22.81], [-4.61, 6.53, 22.89], [-6.86, 6.77, 22.85], [-0.75, 1.9, 23.03], [-4.39, 12.82, 23.09], [-0.84, 8.61, 23.14], [-1.3, 13.75, 24.34], [-3.83, 7.97, 24.48], [2.22, 9.45, 24.39], [-5.16, 5.08, 24.37], [1.31, 11.59, 24.53], [-4.8, 15.83, 24.57], [-2.56, 3.26, 24.66], [-0.91, 11.62, 24.72], [-3.44, 14.16, 24.66], [4.25, 9.8, 24.76], [-6.49, 5.17, 48.43], [-0.82, 10.12, 48.43], [-0.41, 6.44, 48.12], [-2.83, 5.97, 48.12], [-0.6, 11.96, 46.98], [-0.3, 8.51, 46.75], [-2.94, 3.91, 46.75], [-3.65, 7.65, 46.5], [1.6, 9.3, 45.37], [1.26, 11.75, 45.37], [-5.31, 6.78, 45.07], [-2.0, 8.52, 45.07], [0.02, 7.06, 42.45], [-3.26, 5.35, 42.45], [-0.76, 13.18, 42.2], [-0.44, 10.73, 42.21], [-1.62, 6.21, 40.98], [-4.97, 5.35, 40.79], [-2.33, 9.94, 40.8], [1.43, 10.52, 40.6], [-4.87, 7.4, 39.37], [-2.45, 7.9, 39.38], [1.19, 8.68, 39.13], [-4.43, 3.73, 39.13], [-6.46, 5.17, 36.54], [-0.84, 10.12, 36.55], [-0.41, 6.46, 36.3], [-2.83, 5.96, 36.3], [-0.6, 11.95, 35.08], [-0.3, 8.5, 34.88], [-2.95, 3.92, 34.88], [-3.65, 7.65, 34.69], [1.6, 9.3, 33.47], [1.27, 11.75, 33.47], [-5.3, 6.8, 33.23], [-2.01, 8.5, 33.22], [0.02, 7.09, 30.6], [-3.33, 5.5, 30.65], [-0.84, 13.21, 30.25], [-0.45, 10.77, 30.31], [-1.62, 6.18, 29.16], [-5.0, 5.39, 28.95], [-2.32, 9.98, 28.89], [1.5, 10.51, 28.81], [-4.9, 7.41, 27.49], [-2.47, 7.88, 27.6], [1.34, 8.73, 27.24], [-4.15, 3.75, 27.43], [-10.56, 8.05, 48.43], [-4.89, 13.0, 48.43], [-4.48, 9.32, 48.12], [-6.9, 8.85, 48.12], [-4.67, 14.84, 46.98], [-4.37, 11.39, 46.75], [-7.0, 6.79, 46.75], [-7.72, 10.52, 46.5], [-2.46, 12.18, 45.37], [-2.81, 14.63, 45.37], [-9.38, 9.66, 45.07], [-6.07, 11.39, 45.07], [-4.05, 9.94, 42.45], [-7.33, 8.23, 42.45], [-4.83, 16.06, 42.2], [-4.51, 13.61, 42.21], [-5.69, 9.08, 40.98], [-9.04, 8.23, 40.79], [-6.4, 12.81, 40.8], [-2.63, 13.4, 40.6], [-8.94, 10.27, 39.37], [-6.51, 10.77, 39.38], [-2.88, 11.56, 39.13], [-8.5, 6.61, 39.13], [-10.53, 8.04, 36.54], [-4.91, 13.0, 36.55], [-4.48, 9.34, 36.3], [-6.9, 8.84, 36.3], [-4.67, 14.83, 35.08], [-4.36, 11.38, 34.88], [-7.01, 6.79, 34.88], [-7.72, 10.52, 34.69], [-2.47, 12.18, 33.47], [-2.8, 14.62, 33.47], [-9.36, 9.68, 33.23], [-6.08, 11.38, 33.22], [-3.97, 9.91, 30.6], [-7.31, 8.26, 30.67], [-4.85, 16.09, 30.31], [-4.51, 13.64, 30.28], [-5.65, 9.04, 29.2], [-9.01, 8.28, 29.01], [-6.36, 12.91, 28.81], [-2.71, 13.43, 28.64], [-8.9, 10.27, 27.54], [-6.46, 10.74, 27.63], [-2.86, 11.56, 27.18], [-8.59, 6.71, 27.22], [-2.42, 2.3, 48.43], [3.25, 7.24, 48.43], [-8.55, 12.2, 48.12], [1.24, 3.1, 48.12], [3.46, 9.09, 46.98], [3.77, 5.63, 46.75], [-11.07, 9.66, 46.75], [0.41, 4.77, 46.5], [-6.53, 15.06, 45.37], [5.33, 8.87, 45.37], [-1.24, 3.9, 45.07], [2.07, 5.64, 45.07], [-8.12, 12.81, 42.45], [0.81, 2.48, 42.45], [3.31, 10.3, 42.2], [3.63, 7.86, 42.21], [-9.76, 11.96, 40.98], [-0.91, 2.47, 40.79], [1.74, 7.06, 40.8], [-6.7, 16.27, 40.6], [-0.8, 4.52, 39.37], [1.62, 5.02, 39.38], [-6.94, 14.44, 39.13], [-0.36, 0.85, 39.13], [-2.39, 2.29, 36.54], [3.23, 7.24, 36.55], [-8.55, 12.21, 36.3], [1.24, 3.08, 36.3], [3.47, 9.08, 35.08], [3.77, 5.63, 34.88], [-11.08, 9.67, 34.88], [0.42, 4.77, 34.69], [-6.54, 15.05, 33.47], [5.34, 8.87, 33.47], [-1.23, 3.92, 33.23], [2.06, 5.63, 33.22], [-8.07, 12.91, 30.46], [0.87, 2.57, 30.62], [3.34, 10.25, 30.42], [3.68, 7.8, 30.31], [-9.74, 12.0, 29.07], [-0.92, 2.58, 29.04], [1.73, 7.09, 28.94], [-6.69, 16.27, 28.67], [-0.88, 4.53, 27.47], [1.54, 5.07, 27.55], [-6.86, 14.52, 27.08], [-0.22, 0.97, 27.35]], "relaxed_positions_A": [[0.85, 4.25, 7.57], [-7.9, 8.84, 7.75], [-8.38, 10.96, 7.63], [-5.56, 14.55, 7.78], [1.54, 2.22, 7.93], [4.6, 6.52, 7.96], [2.44, 6.97, 7.83], [-3.71, 10.58, 8.14], [-1.24, 4.16, 8.11], [-9.94, 8.65, 8.18], [1.72, 5.34, 9.28], [5.24, 7.82, 9.52], [-6.96, 9.44, 9.58], [-8.17, 13.85, 9.56], [-7.8, 11.62, 9.67], [-1.71, 7.25, 9.59], [-5.61, 12.01, 9.81], [2.08, 3.1, 9.85], [-0.47, 5.39, 9.81], [-4.74, 9.89, 9.92], [-0.73, 8.53, 11.23], [4.37, 6.62, 11.35], [2.05, 6.43, 11.3], [-0.46, 2.31, 11.49], [-1.51, 4.32, 11.57], [-7.63, 8.63, 11.58], [-5.63, 14.96, 11.63], [-8.16, 10.84, 11.8], [-10.47, 10.65, 11.8], [-5.36, 8.7, 11.89], [-1.33, 7.41, 13.19], [-5.63, 11.86, 13.27], [-8.16, 14.2, 13.28], [-0.47, 5.25, 13.36], [1.72, 5.67, 13.43], [-4.38, 9.99, 13.43], [2.05, 3.46, 13.51], [0.85, 7.83, 13.59], [-11.35, 9.44, 13.6], [-7.82, 12.01, 13.67], [3.9, 8.62, 14.98], [-4.77, 13.08, 15.06], [-2.32, 6.71, 15.07], [-8.43, 10.47, 15.21], [4.58, 6.47, 15.3], [1.53, 2.16, 15.3], [-0.73, 2.48, 15.39], [2.32, 6.24, 15.53], [1.72, 8.49, 15.54], [-6.95, 12.95, 15.62], [-4.38, 9.57, 16.93], [2.2, 3.51, 17.01], [-0.85, 5.11, 17.02], [-11.21, 9.49, 17.09], [-1.72, 7.27, 17.17], [-7.82, 11.59, 17.17], [0.47, 7.7, 17.25], [5.11, 7.37, 17.33], [-6.58, 9.72, 17.34], [1.33, 5.53, 17.41], [-6.83, 12.86, 18.72], [1.33, 2.3, 18.8], [-4.05, 10.74, 18.81], [2.58, 6.61, 18.95], [-7.63, 8.63, 19.04], [-1.53, 4.32, 19.04], [-8.68, 10.65, 19.13], [-2.05, 6.52, 19.27], [-7.43, 14.96, 19.28], [0.73, 4.4, 19.36], [-7.43, 11.74, 20.67], [0.46, 7.53, 20.73], [-11.21, 9.88, 20.76], [-6.58, 9.56, 20.83], [-4.38, 9.99, 20.91], [1.72, 5.67, 20.91], [5.11, 7.78, 20.96], [-5.24, 12.17, 21.06], [-8.32, 13.76, 21.06], [-1.73, 7.69, 21.12], [0.8, 4.35, 22.58], [-7.83, 8.74, 22.53], [-8.48, 10.98, 22.49], [-5.39, 14.83, 22.72], [1.49, 2.14, 22.83], [4.54, 6.5, 22.84], [2.29, 6.78, 22.86], [-3.79, 10.58, 23.01], [-1.41, 4.12, 23.02], [-10.03, 8.62, 23.18], [1.82, 5.17, 24.38], [5.31, 7.88, 24.44], [-6.9, 9.45, 24.39], [-8.25, 13.66, 24.31], [-7.87, 11.54, 24.52], [-1.81, 7.39, 24.53], [-5.7, 11.96, 24.54], [2.06, 3.04, 24.76], [-0.39, 5.73, 25.33], [-4.91, 9.92, 24.78], [-2.2, 12.88, 7.57], [1.26, 8.84, 7.75], [0.77, 10.96, 7.63], [-2.51, 5.92, 7.78], [-1.51, 10.85, 7.93], [-4.55, 6.52, 7.96], [-6.71, 6.97, 7.83], [-0.66, 1.95, 8.14], [-4.29, 12.79, 8.11], [-0.79, 8.65, 8.18], [-7.43, 5.34, 9.28], [-3.91, 7.82, 9.52], [2.19, 9.44, 9.58], [-5.12, 5.22, 9.56], [1.35, 11.62, 9.67], [-4.76, 15.88, 9.59], [-2.56, 3.38, 9.81], [-0.97, 11.73, 9.85], [-3.52, 14.02, 9.81], [-1.69, 1.25, 9.92], [-9.89, 8.53, 11.23], [-4.78, 6.62, 11.35], [-7.1, 6.43, 11.3], [-3.51, 10.94, 11.49], [-4.56, 12.95, 11.57], [1.52, 8.63, 11.58], [-2.58, 6.33, 11.63], [1.0, 10.84, 11.8], [-1.32, 10.65, 11.8], [3.79, 8.7, 11.89], [-10.48, 7.41, 13.19], [-2.58, 3.23, 13.27], [-5.11, 5.57, 13.28], [-3.53, 13.88, 13.36], [-7.43, 5.67, 13.43], [-1.33, 1.36, 13.43], [-1.0, 12.09, 13.51], [-8.3, 7.83, 13.59], [-2.2, 9.44, 13.6], [-4.77, 3.38, 13.67], [-5.25, 8.62, 14.98], [-1.72, 4.45, 15.06], [-5.38, 15.34, 15.07], [0.73, 10.47, 15.21], [-4.58, 6.47, 15.3], [-1.53, 10.79, 15.3], [-3.78, 11.11, 15.39], [-6.83, 6.24, 15.53], [-7.43, 8.49, 15.54], [-3.9, 4.32, 15.62], [-1.33, 0.94, 16.93], [-0.85, 12.14, 17.01], [-3.9, 13.74, 17.02], [-2.05, 9.49, 17.09], [-4.77, 15.9, 17.17], [1.33, 11.59, 17.17], [-8.68, 7.7, 17.25], [-4.05, 7.37, 17.33], [2.58, 9.72, 17.34], [-1.72, 14.16, 17.41], [-3.78, 4.23, 18.72], [-1.72, 10.93, 18.8], [-1.0, 2.11, 18.81], [-6.58, 6.61, 18.95], [1.53, 8.63, 19.04], [-4.58, 12.95, 19.04], [0.47, 10.65, 19.13], [-5.11, 15.15, 19.27], [-4.38, 6.33, 19.28], [-2.32, 13.03, 19.36], [-4.39, 3.11, 20.65], [-8.7, 7.54, 20.74], [-2.05, 9.85, 20.74], [2.59, 9.56, 20.8], [-1.33, 1.33, 20.88], [-7.41, 5.67, 20.89], [-4.02, 7.77, 20.97], [-2.2, 3.53, 21.08], [-5.23, 5.14, 21.06], [-4.79, 16.32, 21.13], [-2.13, 12.91, 22.45], [1.35, 8.76, 22.51], [0.7, 10.99, 22.46], [-2.26, 6.18, 22.8], [-1.53, 10.78, 22.79], [-4.63, 6.53, 22.85], [-6.84, 6.78, 22.83], [-0.77, 1.89, 22.99], [-4.38, 12.83, 23.07], [-0.84, 8.62, 23.14], [-1.29, 13.77, 24.31], [-3.83, 8.01, 24.38], [2.26, 9.48, 24.34], [-5.13, 5.07, 24.34], [1.31, 11.59, 24.5], [-4.8, 15.85, 24.55], [-2.52, 3.3, 24.66], [-0.91, 11.63, 24.7], [-3.43, 14.18, 24.65], [4.28, 9.8, 24.77], [-6.45, 5.14, 48.38], [-0.78, 10.09, 48.38], [-0.38, 6.41, 48.07], [-2.79, 5.94, 48.07], [-0.57, 11.93, 46.93], [-0.26, 8.48, 46.7], [-2.9, 3.88, 46.7], [-3.62, 7.61, 46.45], [1.64, 9.27, 45.32], [1.3, 11.72, 45.32], [-5.27, 6.75, 45.02], [-1.96, 8.48, 45.02], [0.05, 7.03, 42.4], [-3.22, 5.32, 42.4], [-0.72, 13.15, 42.15], [-0.4, 10.7, 42.15], [-1.58, 6.18, 40.93], [-4.94, 5.32, 40.74], [-2.3, 9.91, 40.74], [1.47, 10.49, 40.55], [-4.83, 7.36, 39.32], [-2.41, 7.86, 39.33], [1.23, 8.65, 39.08], [-4.39, 3.7, 39.08], [-6.42, 5.14, 36.48], [-0.81, 10.09, 36.49], [-0.37, 6.43, 36.24], [-2.79, 5.93, 36.25], [-0.56, 11.92, 35.02], [-0.26, 8.47, 34.83], [-2.91, 3.88, 34.83], [-3.61, 7.62, 34.64], [1.64, 9.27, 33.42], [1.3, 11.72, 33.42], [-5.26, 6.77, 33.18], [-1.97, 8.47, 33.17], [0.01, 7.06, 30.44], [-3.2, 5.51, 30.47], [-0.78, 13.24, 30.2], [-0.41, 10.8, 30.25], [-1.53, 6.14, 28.86], [-4.95, 5.41, 28.87], [-2.31, 10.04, 28.86], [1.57, 10.52, 28.79], [-4.9, 7.48, 27.47], [-2.5, 7.99, 27.52], [1.4, 8.74, 27.21], [-4.13, 3.75, 27.36], [-10.52, 8.02, 48.38], [-4.85, 12.96, 48.38], [-4.44, 9.29, 48.07], [-6.86, 8.82, 48.07], [-4.63, 14.81, 46.93], [-4.33, 11.36, 46.7], [-6.97, 6.75, 46.7], [-7.68, 10.49, 46.45], [-2.43, 12.15, 45.32], [-2.77, 14.6, 45.32], [-9.34, 9.62, 45.02], [-6.03, 11.36, 45.02], [-4.01, 9.9, 42.4], [-7.29, 8.2, 42.4], [-4.79, 16.02, 42.15], [-4.47, 13.58, 42.15], [-5.65, 9.05, 40.93], [-9.0, 8.2, 40.74], [-6.36, 12.78, 40.74], [-2.6, 13.36, 40.55], [-8.9, 10.24, 39.32], [-6.48, 10.74, 39.33], [-2.84, 11.53, 39.08], [-8.46, 6.57, 39.08], [-10.49, 8.01, 36.48], [-4.87, 12.96, 36.49], [-4.44, 9.31, 36.24], [-6.86, 8.81, 36.25], [-4.63, 14.8, 35.02], [-4.33, 11.35, 34.83], [-6.98, 6.76, 34.83], [-7.68, 10.49, 34.64], [-2.43, 12.14, 33.42], [-2.76, 14.59, 33.42], [-9.33, 9.64, 33.18], [-6.04, 11.35, 33.17], [-3.95, 9.97, 30.58], [-7.3, 8.26, 30.66], [-4.85, 16.13, 30.31], [-4.49, 13.68, 30.29], [-5.64, 9.09, 29.21], [-9.0, 8.31, 29.01], [-6.33, 12.93, 28.81], [-2.69, 13.48, 28.62], [-8.89, 10.3, 27.55], [-6.47, 10.77, 27.61], [-2.89, 11.62, 27.17], [-8.6, 6.76, 27.22], [-2.38, 2.27, 48.38], [3.29, 7.21, 48.38], [-8.51, 12.17, 48.07], [1.28, 3.07, 48.07], [3.5, 9.05, 46.93], [3.8, 5.6, 46.7], [-11.04, 9.63, 46.7], [0.45, 4.74, 46.45], [-6.5, 15.02, 45.32], [5.37, 8.84, 45.32], [-1.2, 3.87, 45.02], [2.11, 5.61, 45.02], [-8.08, 12.78, 42.4], [0.85, 2.45, 42.4], [3.34, 10.27, 42.15], [3.67, 7.82, 42.15], [-9.72, 11.93, 40.93], [-0.87, 2.44, 40.74], [1.77, 7.03, 40.74], [-6.67, 16.24, 40.55], [-0.76, 4.49, 39.32], [1.66, 4.99, 39.33], [-6.91, 14.4, 39.08], [-0.32, 0.82, 39.08], [-2.35, 2.26, 36.48], [3.26, 7.21, 36.49], [-8.51, 12.18, 36.24], [1.28, 3.05, 36.25], [3.5, 9.05, 35.02], [3.81, 5.6, 34.83], [-11.05, 9.64, 34.83], [0.46, 4.74, 34.64], [-6.5, 15.02, 33.42], [5.37, 8.84, 33.42], [-1.19, 3.89, 33.18], [2.09, 5.6, 33.17], [-8.05, 12.92, 30.46], [0.88, 2.46, 30.62], [3.38, 10.22, 30.42], [3.71, 7.79, 30.29], [-9.76, 11.99, 29.12], [-0.96, 2.77, 29.03], [1.8, 7.1, 28.89], [-6.67, 16.32, 28.63], [-0.63, 4.72, 26.85], [1.76, 5.07, 27.51], [-6.78, 14.52, 27.07], [-0.25, 1.04, 27.36]], "largest_force_eV_per_A": 0.059}, "run_times": ["structure search with the learned potential PET-MAD and D3 (344 atoms): 1,331 s on 16 vCPUs (AMD EPYC).", "r²SCAN+rVV10 potentials and edges of a bulk crystal in our DFT code, 2 runs (24 to 40 atoms): 9 to 32 s each on 16 vCPUs (AMD EPYC, Intel Xeon).", "HSE06 band edges of a bulk crystal in our DFT code (40 atoms): 116 s on 60 vCPUs (AMD EPYC).", "HSE06 band edges of a bulk crystal in our DFT code (24 atoms): 33 s on 60 vCPUs (Intel Xeon).", "r²SCAN+rVV10 relaxation of a slab in our DFT code, 3 runs (344 atoms): 2,534 to 3,673 s each on 60 vCPUs (Intel Xeon).", "r²SCAN+rVV10 single point of a slab in our DFT code, 2 runs (344 atoms): 707 to 857 s each on 60 vCPUs (Intel Xeon).", "r²SCAN+rVV10 relaxation of a slab in our DFT code, 3 runs (144 to 200 atoms): 245 to 540 s each on 16 vCPUs (AMD EPYC, Intel Xeon).", "r²SCAN+rVV10 single point of a slab in our DFT code, 3 runs (144 to 200 atoms): 202 to 278 s each on 16 vCPUs (Intel Xeon)."]}